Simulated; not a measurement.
{"material": "P6₃/mmc MnAs(10-10) on P-4m2 Si₃Ge(112) [diamond structure (110)]", "family": "metals on semiconductors and insulators", "design": {"substrate": "Si3Ge", "film": "MnAs", "fit": 1}, "method": "One abrupt interface between two stoichiometric slabs in vacuum, at 0 K, with the film strained to the substrate. Indices are on the axes of each space group's standard setting. Each crystal was relaxed beforehand in r²SCAN+rVV10 in VASP. The learned potential PET-MAD ranked its faces and endings, and with D3 chose the arrangement, and but for magnetic metals and some other magnets set the film's thinning and inner displacements and each slab's far face, which DFT holds as they are. r²SCAN+rVV10 in our DFT code (PAW, 480 eV, dipole correction) relaxed up to 6 Å on each side of the interface, and the same atoms of each slab alone, for up to three pairs of endings. The values are those of the pair with the highest work of separation less the cost of its two cuts, which is the potential's less what the bare slabs gain in DFT. Band edges are those of the unstrained bulk crystals in HSE06, plus any spin–orbit shift from r²SCAN in VASP, lined up by the atoms' potentials in each slab's middle, and followed to the interface along any field there.", "check_against_measurements": {"summary": "The barriers were compared with published measurements on 249 pairs, whatever face was measured and with a pair's two barriers related by its measured gap, and were 0.45 eV off for electrons and 0.53 for holes (root mean square), with the largest misses on wide gaps. Their differences between two substrates under one metal beat predicting none, though for electrons only narrowly without the gaps of over 5 eV, but those between two metals on one substrate didn't: they were 0.44 eV off against 0.38, though 70% of those measured at 0.2 eV or more had the right sign. The works were compared with those of 62 pairs, mostly from liquid drops on ceramics or glass and then raised by 28% (the median by which the solid metals' calculated surface energies exceed their liquids' measured surface tensions), and were 0.76 J/m² too high on average, most of all on nitrides, SiC and diamond, and their differences were worse than predicting none (1.04 against 0.54 J/m²). The dipole is unchecked. Where two metals' barriers were calculated to differ by 0.65 eV or more, the measured difference was typically a third of that, so a ranking of metals is the calculation's, and may not hold in real contacts. The 25 electron barriers that were calculated at 0.6 eV or less, with 1.5 eV or more for holes, were 0.5 eV too low on average. About a fifth of the library was added after this comparison: most of its magnets, ordered alloys and semimetals, every crystal of over 24 atoms, and those with Pr, Nd or a noble gas. Eleven electron barriers with those metals, seven of them Cr's, were then 0.77 eV off, or 0.43 without Cr on BN, which was 2.2 eV too low. Three more were stopped unfinished.", "properties": {"electron barrier": {"bar": "missed, with an error in a change of substrate of 0.63 eV, against a bar of 0.40 and 1.31 for predicting no change", "least_change_taken_as_resolved": "0.65 eV"}, "hole barrier": {"bar": "missed, with an error in a change of substrate of 0.80 eV, against a bar of 0.40 and 1.71 for predicting no change", "least_change_taken_as_resolved": "0.8 eV"}}, "failed": {"a barrier's change between two metals on one substrate": "an error of 0.44 eV, against a bar of 0.40 and 0.38 for predicting no change", "work of separation": "an error in a change of 1.04 J/m², against a bar of 0.45 and 0.54 for predicting no change"}}, "known_limit": "Against measurements of liquid metals on crystals with a gap, this method's works of separation did worse than predicting no change. They are those of ideal, clean faces, and can be many times the measured ones, above all on diamond, SiC and nitrides.", "warnings": ["r²SCAN often makes a magnetic metal's moments too large, as it may MnAs's.", "Si₃Ge is a small ordered cell, which stands for a crystal whose mixed atoms are usually disordered. Its gap and band edges may differ from a random one's by a few tenths of an eV.", "Nothing tests how far the two crystals would react in time, or whether this interface could be grown. Other faces, endings or oxygen contents can give very different values."], "caution": "Some of these results are doubtful; see the notes after them.", "substrate": {"formula": "Si3Ge", "space_group": "P-4m2", "lattice_lengths_A": [3.868, 3.868, 5.496], "face": "(112)", "cells_in_the_ending": 1, "outer_planes_before_relaxing": "Si₃Ge, Si₃Ge at 2.0 Å", "on_the_relaxed_bare_face": "each element's outermost atom lies at a depth of 0.0 Å for Ge and 0.3 Å for Si", "hse06_gap_eV": 0.82, "r2scan_rvv10_gap_without_spin_orbit_coupling_eV": 0.47, "spin_orbit_coupling_included": true, "bare_ionisation_energy_eV": 5.25, "bare_electron_affinity_eV": 4.43}, "film": {"formula": "MnAs", "space_group": "P6_3/mmc", "lattice_lengths_A": [3.736, 3.736, 5.686], "face": "(10-10)", "cells_in_the_ending": 1, "outer_planes_before_relaxing": "As, Mn₂ at 1.1 Å, As at 2.2 Å", "on_the_relaxed_bare_face": "each element's outermost atom lies at a depth of 0.0 Å for As and 1.1 Å for Mn", "note": "The lattice lengths are the unstrained crystal's, and the bare levels the strained film's.", "bare_work_function_eV": 4.92}, "fit": "2 cells of MnAs(10-10) on 1 of Si₃Ge(112), with [0001] along [1-10], in 42.4 Å² and 84 atoms; the film is strained by +3.8% and −3.8% in the plane and +0.0% along its normal", "values": {"electron_barrier_eV": 0.41, "hole_barrier_eV": 0.42, "work_of_separation_J_per_m2": 2.25, "shortest_distance_across_A": 2.35, "interface_dipole_eV": 0.09}, "standard_errors": {}, "definitions": {"electron_barrier_eV": "The substrate's conduction edge less the Fermi level.", "hole_barrier_eV": "The Fermi level less the substrate's valence edge.", "work_of_separation_J_per_m2": "The energy to part the interface into two relaxed slabs, with the film still strained.", "shortest_distance_across_A": "The shortest distance between an atom of the substrate and one of the film.", "interface_dipole_eV": "How far joining raises the film's levels against the substrate's, from where a common vacuum level puts them."}, "search": ["the learned potential PET-MAD, with D3's dispersion, relaxed 32 placings, and has a work of separation of 2.79 J/m² for this one", "Si₃Ge ends, before relaxing and in one cell of its face, in Si₃Ge, Si₃Ge at 2.0 Å", "MnAs ends, before relaxing and in one cell of its face, in As, Mn₂ at 1.1 Å, As at 2.2 Å", "Si₃Ge's indices are on its ordered cell's axes, and its (112) is the (110) face of its parent diamond structure", "the far face of Si₃Ge, away from the interface, is capped with hydrogen, which the count of atoms includes", "the potential has no spin, and was given V in place of Mn", "in the search, magnetic MnAs kept its bulk's structure throughout"], "other_endings": [], "bonding": "shortest distance across 2.35 Å (As–Si, the film's atom first); contacts within 1.17 times their covalent radii and 0.7 Å of both atoms' shortest: As–Si 4.7 per nm² at 2.35 Å, Mn–Si 4.7 per nm² at 2.56–2.91 Å, Mn–Ge 4.7 per nm² at 2.60–2.92 Å", "magnetism": ["bulk MnAs is ferromagnetic, with 3.8 µB on Mn and 3.6 µB for each formula unit, which came lowest from 6 collinear starts in VASP's r²SCAN before it was relaxed, by 61 meV for each magnetic atom; longer and non-collinear orders weren't tried, and the real crystal's may differ", "in our DFT code's spheres, which differ from VASP's, its magnetic atoms nearest the interface have 3.5 to 3.7 µB on Mn, against 3.8 µB on Mn at the bare face; inside the slab they have 3.6 µB on Mn", "with spins started as in the bulk, the joined cell has 57.4 µB, and its parts 58.2"], "moments_of_the_structures_atoms_bohr_magnetons": [-0.0, 0.0, -0.0, -0.0, 0.0, -0.0, -0.0, 0.0, 0.0, -0.0, -0.0, -0.0, 0.0, -0.0, -0.0, 0.0, 0.0, -0.0, -0.0, 0.0, 0.0, -0.0, -0.0, 0.0, 0.0, -0.0, -0.0, -0.0, 0.0, -0.0, -0.0, 0.0, 0.0, -0.0, -0.0, 0.0, 0.0, -0.0, -0.0, 0.0, 0.02, -0.0, -0.0, 0.01, 0.01, -0.04, -0.05, 0.01, -0.0, 0.0, 0.0, -0.0, -0.29, 3.81, 3.81, -0.17, -0.19, 3.61, 3.61, -0.17, -0.17, 3.64, 3.58, -0.18, -0.17, 3.69, 3.46, -0.09, -0.29, 3.81, 3.81, -0.17, -0.19, 3.61, 3.61, -0.17, -0.17, 3.64, 3.58, -0.18, -0.17, 3.72, 3.51, -0.09], "structure": {"cell_A": [[5.47, 0.0, 0.0], [0.0, 7.754, 0.0], [0.0, 0.0, 50.4]], "symbols": "Si Ge Si Si Si Ge Si Si Si Ge Si Si Si Ge Si Si Si Ge Si Si Si Ge Si Si Si Ge Si Si Si Ge Si Si Si Ge Si Si Si Ge Si Si Si Ge Si Si Si Ge Si Si H H H H As Mn Mn As As Mn Mn As As Mn Mn As As Mn Mn As As Mn Mn As As Mn Mn As As Mn Mn As As Mn Mn As", "substrate_atoms": 52, "positions_from_the_learned_potential_A": [[1.41, 3.8, 8.5], [2.72, 5.78, 8.52], [2.72, 1.87, 8.54], [1.35, 7.72, 8.54], [4.11, 1.85, 10.42], [0.01, 3.82, 10.43], [5.47, 7.69, 10.45], [4.1, 5.77, 10.46], [1.37, 7.66, 12.35], [2.73, 1.87, 12.37], [2.74, 5.75, 12.38], [1.37, 3.84, 12.4], [4.1, 5.72, 14.29], [0.0, 7.68, 14.31], [0.0, 3.8, 14.31], [4.1, 1.89, 14.33], [1.37, 3.79, 16.23], [2.74, 5.75, 16.25], [2.74, 1.88, 16.25], [1.37, 7.71, 16.27], [4.1, 1.86, 18.17], [0.0, 3.82, 18.19], [0.0, 7.7, 18.19], [4.1, 5.78, 18.21], [1.37, 7.69, 20.11], [2.74, 1.89, 20.13], [2.74, 5.77, 20.13], [1.37, 3.85, 20.15], [4.1, 5.76, 22.05], [0.0, 7.72, 22.07], [0.0, 3.84, 22.07], [4.1, 1.92, 22.08], [1.37, 3.83, 23.98], [2.74, 5.79, 24.0], [2.74, 1.91, 24.0], [1.37, 7.75, 24.02], [4.12, 1.88, 25.89], [0.01, 3.85, 25.98], [0.01, 7.72, 25.96], [4.11, 5.81, 25.94], [1.37, 7.69, 27.92], [2.73, 1.91, 27.81], [2.73, 5.78, 27.82], [1.36, 3.87, 27.98], [4.2, 5.75, 29.62], [0.11, 7.71, 30.01], [0.1, 3.85, 30.04], [4.23, 1.93, 29.65], [0.53, 3.8, 7.29], [3.62, 5.8, 7.28], [3.58, 1.84, 7.31], [0.48, 7.72, 7.32], [5.3, 3.83, 43.12], [3.93, 5.77, 42.04], [1.2, 5.77, 42.04], [2.56, 7.7, 40.96], [5.3, 5.77, 39.89], [3.93, 3.83, 38.81], [1.2, 3.83, 38.81], [2.56, 5.77, 37.73], [5.3, 3.83, 36.65], [3.93, 5.77, 35.57], [1.2, 5.77, 35.57], [2.56, 7.7, 34.49], [5.3, 5.77, 33.41], [3.93, 3.83, 32.34], [1.2, 3.83, 32.34], [2.56, 5.77, 31.26], [5.3, 7.7, 43.12], [3.93, 1.89, 42.04], [1.2, 1.89, 42.04], [2.56, 3.83, 40.96], [5.3, 1.89, 39.89], [3.93, 7.7, 38.81], [1.2, 7.7, 38.81], [2.56, 1.89, 37.73], [5.3, 7.7, 36.65], [3.93, 1.89, 35.57], [1.2, 1.89, 35.57], [2.56, 3.83, 34.49], [5.3, 1.89, 33.41], [3.93, 7.7, 32.34], [1.2, 7.7, 32.34], [2.56, 1.89, 31.26]], "relaxed_positions_A": [[1.41, 3.8, 8.5], [2.72, 5.78, 8.52], [2.72, 1.87, 8.54], [1.35, 7.72, 8.54], [4.11, 1.85, 10.42], [0.01, 3.82, 10.43], [5.47, 7.69, 10.45], [4.1, 5.77, 10.46], [1.37, 7.66, 12.35], [2.73, 1.87, 12.37], [2.74, 5.75, 12.38], [1.37, 3.84, 12.4], [4.1, 5.72, 14.29], [0.0, 7.68, 14.31], [0.0, 3.8, 14.31], [4.1, 1.89, 14.33], [1.37, 3.79, 16.23], [2.74, 5.75, 16.25], [2.74, 1.88, 16.25], [1.37, 7.71, 16.27], [4.1, 1.86, 18.17], [0.0, 3.82, 18.19], [0.0, 7.7, 18.19], [4.1, 5.78, 18.21], [1.37, 7.69, 20.11], [2.74, 1.89, 20.13], [2.74, 5.77, 20.13], [1.37, 3.85, 20.15], [4.1, 5.76, 22.05], [0.0, 7.72, 22.07], [0.0, 3.84, 22.07], [4.1, 1.92, 22.08], [1.37, 3.83, 23.98], [2.74, 5.79, 24.0], [2.74, 1.91, 24.0], [1.37, 7.75, 24.02], [4.11, 1.89, 25.9], [0.01, 3.85, 25.98], [0.01, 7.73, 25.97], [4.11, 5.8, 25.94], [1.36, 7.7, 27.93], [2.73, 1.91, 27.84], [2.73, 5.78, 27.83], [1.36, 3.87, 27.98], [4.14, 5.76, 29.7], [0.08, 7.71, 30.0], [0.07, 3.86, 30.0], [4.17, 1.94, 29.73], [0.53, 3.8, 7.29], [3.62, 5.8, 7.28], [3.58, 1.84, 7.31], [0.48, 7.72, 7.32], [5.28, 3.84, 43.14], [3.91, 5.78, 42.06], [1.18, 5.78, 42.06], [2.55, 7.72, 40.98], [5.28, 5.78, 39.9], [3.91, 3.84, 38.83], [1.18, 3.84, 38.83], [2.55, 5.78, 37.75], [5.28, 3.84, 36.67], [3.91, 5.78, 35.57], [1.18, 5.78, 35.62], [2.52, 7.72, 34.57], [5.32, 5.78, 33.43], [3.96, 3.85, 32.44], [1.21, 3.85, 32.3], [2.56, 5.78, 31.45], [5.28, 7.72, 43.14], [3.91, 1.91, 42.06], [1.18, 1.91, 42.06], [2.55, 3.84, 40.98], [5.28, 1.91, 39.9], [3.91, 7.72, 38.83], [1.18, 7.72, 38.83], [2.55, 1.91, 37.75], [5.28, 7.72, 36.67], [3.91, 1.91, 35.57], [1.18, 1.91, 35.62], [2.51, 3.85, 34.56], [5.32, 1.91, 33.42], [3.96, 7.72, 32.44], [1.22, 7.72, 32.33], [2.57, 1.91, 31.45]], "largest_force_eV_per_A": 0.046}, "notes_on_the_results": {"warnings": ["Alone, the slab of Si₃Ge has states deep in its gap, as a face that isn't fully reconstructed does. Its bare levels, the dipole and the work may therefore be far from a real surface's, and so may the line-up where the crystals hardly bond."]}, "run_times": ["structure search with the learned potential PET-MAD and D3 (84 atoms): 177 s on 16 vCPUs (AMD EPYC).", "r²SCAN+rVV10 potentials and edges of a bulk crystal in our DFT code (4 atoms): 4 s on 16 vCPUs (AMD EPYC).", "HSE06 band edges of a bulk crystal in our DFT code (4 atoms): 7 s on 16 vCPUs (AMD EPYC).", "r²SCAN+rVV10 relaxation of a slab in our DFT code, 3 runs (32 to 84 atoms): 86 to 763 s each on 16 vCPUs (Intel Xeon).", "r²SCAN+rVV10 single point of a slab in our DFT code, 3 runs (32 to 84 atoms): 58 to 467 s each on 16 vCPUs (Intel Xeon)."]}